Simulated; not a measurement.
{"material": "P2₁/c HfO₂(11-1) on F-43m CdTe(100)", "family": "junctions of semiconductors and insulators", "design": {"substrate": "CdTe", "film": "HfO2", "fit": 1}, "method": "One abrupt interface between two stoichiometric slabs in vacuum, at 0 K, with the film strained to the substrate. Indices are on the axes of each space group's standard setting. Each crystal was relaxed beforehand in r²SCAN+rVV10 in VASP. The learned potential PET-MAD ranked its faces and endings, and with D3 chose the arrangement, and but for magnetic metals and some other magnets set the film's thinning and inner displacements and each slab's far face, which DFT holds as they are. r²SCAN+rVV10 in our DFT code (PAW, 480 eV, dipole correction) relaxed up to 6 Å on each side of the interface, and the same atoms of each slab alone, for up to three pairs of endings. The values are those of the pair with the highest work of separation less the cost of its two cuts, which is the potential's less what the bare slabs gain in DFT. Band edges are those of the unstrained bulk crystals in HSE06, plus any spin–orbit shift from r²SCAN in VASP, lined up by the atoms' potentials in each slab's middle, and followed to the interface along any field there.", "check_against_measurements": {"summary": "The valence offsets were compared with published measurements on 103 pairs, whatever face was measured, and the conduction offsets on 40, many of them derived from measured gaps. They were 0.91 and 0.93 eV off (root mean square). Half of the valence offsets were within 0.38 eV, but 19 missed by over 1 eV, and the worst by 3.9 eV. Sorted afterwards, those with a face that is said to be made neutral by a partly filled plane, or with a warning of a field, did no better than predicting no change, and those with a gap of over 6 eV were about 1.2 eV off. The work and the dipole are unchecked. About a fifth of the library was added after this comparison: most of its magnets, ordered alloys and semimetals, every crystal of over 24 atoms, and those with Pr, Nd or a noble gas.", "properties": {"valence offset": {"bar": "missed, with a mean error in a change of 0.92 eV, against a bar of 0.35 and 1.76 for predicting no change", "least_change_taken_as_resolved": "0.95 eV"}, "conduction offset": {"bar": "missed, with a mean error in a change of 0.70 eV, against a bar of 0.35 and 1.42 for predicting no change", "least_change_taken_as_resolved": "0.95 eV"}}}, "known_limit": "Our DFT code often warns that a k-mesh, which is shifted off Γ, lacks the crystal's symmetry. For 107 bulk crystals with that warning, the HSE06 gaps were within 0.1 eV of VASP's. Its effect on the slabs is untested.", "warnings": ["Nothing tests how far the two crystals would react in time, or whether this interface could be grown. Other faces, endings or oxygen contents can give very different values."], "caution": "Some of these results are doubtful; see the notes after them.", "substrate": {"formula": "CdTe", "space_group": "F-43m", "lattice_lengths_A": [6.527, 6.527, 6.527], "face": "(100)", "cells_in_the_ending": 2, "outer_planes_before_relaxing": "Cd, Te₂ at 1.6 Å", "on_the_relaxed_bare_face": "each element's outermost atom lies at a depth of 0.0 Å for Cd and 0.0 Å for Te", "hse06_gap_eV": 1.29, "r2scan_rvv10_gap_without_spin_orbit_coupling_eV": 1.17, "spin_orbit_coupling_included": true, "bare_ionisation_energy_eV": 5.3, "bare_electron_affinity_eV": 4.01}, "film": {"formula": "HfO2", "space_group": "P2_1/c", "lattice_lengths_A": [5.093, 5.17, 5.267], "face": "(11-1)", "cells_in_the_ending": 1, "outer_planes_before_relaxing": "O, O₂ at 0.5 Å, Hf₂O at 1.0 Å, Hf₂O at 1.4 Å", "on_the_relaxed_bare_face": "each element's outermost atom lies at a depth of 0.0 Å for O and 0.9 Å for Hf", "note": "The lattice lengths are the unstrained crystal's, and the bare levels the strained film's.", "hse06_gap_eV": 5.67, "r2scan_rvv10_gap_without_spin_orbit_coupling_eV": 4.57, "spin_orbit_coupling_included": true, "bare_ionisation_energy_eV": 8.01, "bare_electron_affinity_eV": 2.35}, "fit": "2 cells of HfO₂(11-1) on 4 of CdTe(100), with [101] along [001], in 85.2 Å² and 200 atoms; the film is strained by +0.6% and −2.9% in the plane and +1.1% along its normal", "values": {"valence_offset_eV": -3.21, "conduction_offset_eV": 1.17, "work_of_separation_J_per_m2": 0.47, "shortest_distance_across_A": 2.36, "interface_dipole_eV": -0.5, "alignment": "straddling (type I), with the lower conduction edge in CdTe and the higher valence edge in CdTe"}, "standard_errors": {}, "definitions": {"valence_offset_eV": "The film's valence edge less the substrate's.", "conduction_offset_eV": "The film's conduction edge less the substrate's.", "work_of_separation_J_per_m2": "The energy to part the interface into two relaxed slabs, with the film still strained.", "shortest_distance_across_A": "The shortest distance between an atom of the substrate and one of the film.", "interface_dipole_eV": "How far joining raises the film's levels against the substrate's, from where a common vacuum level puts them."}, "search": ["the learned potential PET-MAD, with D3's dispersion, relaxed 32 placings of 2 pairs of endings, and has a work of separation of 0.46 J/m² for this one", "CdTe(100) is made neutral by a partly filled outer plane, and ends, before relaxing and in 2 cells of its face, in Cd, Te₂ at 1.6 Å", "HfO₂ ends, before relaxing and in one cell of its face, in O, O₂ at 0.5 Å, Hf₂O at 1.0 Å, Hf₂O at 1.4 Å"], "other_endings": ["in the same DFT with CdTe ending in Te, Cd₂ at 1.6 Å, which ranks 0.37 J/m² behind: valence offset −1.94 eV, conduction offset +2.43 eV, dipole −0.18 eV and work of separation 0.36 J/m², with a bare ionisation energy of 6.25 eV for CdTe and O–Cd nearest across (its joined cell's furthest atom, of Cd, moved 1.41 Å; less sure, for a rearranged joined cell)"], "bonding": "shortest distance across 2.36 Å (O–Cd, the film's atom first); contacts within 1.17 times their covalent radii and 0.7 Å of both atoms' shortest: O–Cd 2.3 per nm² at 2.36 Å, Hf–Te 2.3 per nm² at 3.27–3.48 Å", "structure": {"cell_A": [[4.615, 4.615, 0.0], [-9.23, 9.23, 0.0], [0.0, 0.0, 53.76]], "symbols": "Cd Te Te Cd Cd Te Te Cd Cd Te Te Cd Cd Te Te Cd Cd Te Te Cd Cd Te Te Cd Cd Te Te Cd Cd Te Te Cd Cd Te Te Cd Cd Te Te Cd Cd Te Te Cd Cd Te Te Cd Cd Te Te Cd Cd Te Te Cd O O O Hf O Hf Hf O Hf O O O O O O Hf O Hf Hf O Hf O O O O O O Hf O Hf Hf O Hf O O O O O O Hf O Hf Hf O Hf O O O O O O Hf O Hf Hf O Hf O O O O O O Hf O Hf Hf O Hf O O O O O O Hf O Hf Hf O Hf O O O O O O Hf O Hf Hf O Hf O O O O O O Hf O Hf Hf O Hf O O O O O O Hf O Hf Hf O Hf O O O O O O Hf O Hf Hf O Hf O O O O O O Hf O Hf Hf O Hf O O O", "substrate_atoms": 56, "positions_from_the_learned_potential_A": [[-6.93, 11.53, 6.63], [-0.32, 2.31, 6.66], [0.32, 6.92, 6.66], [-4.61, 4.62, 8.34], [0.0, 4.62, 8.34], [2.31, 4.6, 9.99], [-2.31, 4.63, 9.99], [-2.31, 6.92, 11.62], [-2.31, 2.31, 11.62], [0.0, 2.31, 13.25], [-0.0, 6.92, 13.25], [-9.23, 9.23, 14.88], [0.0, 4.62, 14.88], [2.31, 4.62, 16.51], [-2.31, 4.62, 16.51], [-2.31, 6.92, 18.14], [-2.31, 2.31, 18.14], [-0.0, 2.31, 19.77], [-0.0, 6.92, 19.77], [-9.23, 9.23, 21.41], [0.0, 4.62, 21.41], [2.31, 4.57, 23.03], [-2.28, 4.66, 22.97], [2.24, 2.26, 24.7], [-2.2, 2.32, 24.57], [-0.02, 2.31, 26.43], [0.01, 7.55, 25.87], [0.16, 5.01, 26.65], [-2.31, 6.92, 6.63], [-4.94, 6.93, 6.66], [-4.3, 11.54, 6.66], [0.0, 0.0, 8.34], [-4.62, 9.23, 8.34], [-2.31, 9.22, 9.99], [-6.92, 9.25, 9.99], [-6.92, 11.54, 11.62], [-6.92, 6.92, 11.62], [-4.62, 6.92, 13.25], [-4.62, 11.54, 13.25], [-4.62, 4.62, 14.88], [-4.62, 9.23, 14.88], [-2.31, 9.23, 16.51], [-6.92, 9.23, 16.51], [-6.92, 11.54, 18.14], [-6.92, 6.92, 18.14], [-4.62, 6.92, 19.77], [-4.62, 11.54, 19.77], [-4.62, 4.62, 21.41], [-4.62, 9.23, 21.41], [-2.35, 9.24, 22.98], [-6.93, 9.16, 23.08], [-2.44, 6.94, 24.64], [-2.33, 11.43, 24.77], [-4.63, 6.57, 26.39], [-4.67, 11.71, 26.36], [-5.33, 9.11, 27.06], [-6.0, 10.88, 47.13], [-8.65, 9.44, 46.7], [-3.11, 10.48, 46.59], [-4.72, 12.05, 46.24], [2.85, 4.17, 46.25], [-3.23, 8.39, 45.95], [-6.02, 6.63, 45.65], [-5.3, 8.58, 45.91], [-6.89, 9.91, 45.65], [0.95, 2.29, 45.16], [-7.56, 7.89, 44.94], [-5.47, 11.2, 44.61], [-3.2, 7.98, 43.98], [-5.63, 6.62, 43.59], [-7.23, 9.9, 43.35], [-1.72, 9.23, 43.05], [-3.34, 10.51, 42.93], [-7.26, 7.88, 42.79], [-5.36, 10.73, 42.61], [-4.65, 12.71, 42.44], [-3.96, 7.03, 42.31], [-5.36, 8.7, 42.03], [2.25, 2.73, 41.8], [-2.55, 8.32, 41.43], [-7.11, 7.42, 40.77], [-5.0, 10.7, 40.39], [-4.29, 7.03, 40.17], [-5.69, 8.71, 39.87], [-7.32, 9.96, 39.75], [2.63, 2.69, 39.59], [-0.1, 0.96, 39.43], [-1.68, 9.84, 39.27], [-3.31, 11.1, 39.15], [-4.71, 12.77, 38.85], [-4.0, 9.1, 38.63], [-6.5, 7.77, 38.25], [-6.45, 11.49, 37.59], [0.28, 0.92, 37.22], [-3.63, 11.1, 36.99], [-5.03, 12.77, 36.7], [-4.35, 7.11, 36.58], [-3.63, 9.06, 36.42], [-6.35, 7.34, 36.26], [-5.63, 9.29, 36.1], [-7.26, 10.55, 35.97], [-1.74, 9.92, 35.68], [-7.95, 8.55, 35.45], [-5.84, 11.84, 35.08], [-3.48, 8.63, 34.42], [-5.99, 7.28, 34.03], [-7.59, 10.56, 33.81], [-2.06, 9.92, 33.54], [-3.69, 11.16, 33.37], [-7.61, 8.52, 33.22], [-5.69, 11.38, 33.08], [-5.0, 13.36, 32.93], [-4.31, 7.7, 32.81], [-5.74, 9.35, 32.49], [1.92, 3.4, 32.26], [-2.82, 8.93, 31.88], [-7.54, 8.13, 31.17], [-5.37, 11.36, 30.88], [-4.69, 7.74, 30.69], [-6.07, 9.4, 30.29], [-7.64, 10.7, 29.9], [2.3, 3.41, 30.21], [-2.8, 8.56, 29.92], [-2.02, 10.51, 29.64], [-3.65, 11.87, 29.48], [4.01, 4.2, 29.31], [-4.33, 9.77, 29.15], [-6.86, 8.45, 28.66], [-3.7, 3.96, 47.13], [-1.73, 7.14, 46.7], [-0.81, 3.56, 46.59], [-2.41, 5.12, 46.24], [-4.07, 6.48, 46.25], [-0.92, 1.47, 45.95], [0.9, 4.32, 45.65], [1.62, 6.28, 45.91], [0.03, 7.6, 45.65], [-1.36, 9.22, 45.16], [-0.64, 5.58, 44.94], [-3.17, 4.28, 44.61], [-0.89, 1.06, 43.98], [1.29, 4.31, 43.59], [-0.3, 7.59, 43.35], [0.59, 2.31, 43.05], [-1.04, 3.59, 42.93], [-0.34, 5.57, 42.79], [-3.05, 3.81, 42.61], [-2.34, 5.79, 42.44], [2.96, 4.72, 42.31], [1.56, 6.39, 42.03], [-4.67, 5.04, 41.8], [-0.25, 1.4, 41.43], [-0.19, 5.11, 40.77], [-2.69, 3.78, 40.39], [2.63, 4.73, 40.17], [1.23, 6.4, 39.87], [-0.4, 7.66, 39.75], [-4.29, 5.0, 39.59], [-2.4, 7.89, 39.43], [0.62, 2.92, 39.27], [-1.0, 4.18, 39.15], [-2.4, 5.85, 38.85], [-1.7, 2.18, 38.63], [0.42, 5.46, 38.25], [-4.14, 4.56, 37.59], [-2.02, 7.85, 37.22], [-1.32, 4.18, 36.99], [-2.72, 5.85, 36.7], [2.58, 4.8, 36.58], [-1.32, 2.14, 36.42], [0.57, 5.03, 36.26], [1.29, 6.99, 36.1], [-0.34, 8.24, 35.97], [0.57, 3.0, 35.68], [-1.03, 6.25, 35.45], [-3.53, 4.91, 35.08], [-1.17, 1.71, 34.42], [0.94, 4.97, 34.04], [-0.67, 8.26, 33.82], [0.24, 2.99, 33.53], [-1.39, 4.23, 33.38], [-0.68, 6.21, 33.28], [-3.39, 4.46, 33.08], [-2.7, 6.43, 32.95], [2.61, 5.42, 32.8], [1.19, 7.05, 32.5], [-5.02, 5.7, 32.23], [-0.52, 2.01, 31.86], [-0.6, 5.82, 31.27], [-3.14, 4.44, 30.92], [2.23, 5.45, 30.68], [0.84, 7.06, 30.23], [-0.72, 8.38, 29.85], [-4.65, 5.72, 30.15], [-0.5, 1.65, 29.86], [0.31, 3.59, 29.73], [-1.38, 4.88, 29.71], [-2.86, 6.47, 29.35], [-2.04, 2.92, 29.19], [-0.02, 5.98, 28.74]], "relaxed_positions_A": [[-6.93, 11.53, 6.63], [-0.32, 2.31, 6.66], [0.32, 6.92, 6.66], [-4.61, 4.62, 8.34], [0.0, 4.62, 8.34], [2.31, 4.6, 9.99], [-2.31, 4.63, 9.99], [-2.31, 6.92, 11.62], [-2.31, 2.31, 11.62], [0.0, 2.31, 13.25], [0.0, 6.92, 13.25], [-9.23, 9.23, 14.88], [0.0, 4.62, 14.88], [2.31, 4.62, 16.51], [-2.31, 4.62, 16.51], [-2.31, 6.92, 18.14], [-2.31, 2.31, 18.14], [0.0, 2.31, 19.77], [0.0, 6.92, 19.77], [-9.23, 9.23, 21.41], [0.0, 4.62, 21.41], [2.31, 4.6, 23.05], [-2.28, 4.68, 22.98], [2.22, 2.28, 24.66], [-2.24, 2.37, 24.58], [-0.01, 2.26, 26.45], [0.01, 7.55, 25.98], [0.19, 4.97, 26.64], [-2.31, 6.92, 6.63], [-4.94, 6.93, 6.66], [-4.3, 11.54, 6.66], [0.0, 0.0, 8.34], [-4.62, 9.23, 8.34], [-2.31, 9.22, 9.99], [-6.92, 9.25, 9.99], [-6.92, 11.54, 11.62], [-6.92, 6.92, 11.62], [-4.62, 6.92, 13.25], [-4.62, 11.54, 13.25], [-4.62, 4.62, 14.88], [-4.62, 9.23, 14.88], [-2.31, 9.23, 16.51], [-6.92, 9.23, 16.51], [-6.92, 11.54, 18.14], [-6.92, 6.92, 18.14], [-4.62, 6.92, 19.77], [-4.62, 11.54, 19.77], [-4.62, 4.62, 21.41], [-4.62, 9.23, 21.41], [-2.35, 9.26, 23.0], [-6.93, 9.16, 23.1], [-2.41, 6.97, 24.66], [-2.34, 11.43, 24.78], [-4.63, 6.57, 26.42], [-4.7, 11.72, 26.39], [-5.34, 9.12, 27.01], [-6.0, 10.86, 47.12], [-8.65, 9.43, 46.68], [-3.11, 10.46, 46.58], [-4.72, 12.03, 46.23], [2.85, 4.15, 46.24], [-3.23, 8.37, 45.94], [-6.02, 6.61, 45.64], [-5.3, 8.57, 45.9], [-6.89, 9.89, 45.64], [0.95, 2.28, 45.15], [-7.56, 7.87, 44.93], [-5.47, 11.18, 44.6], [-3.2, 7.97, 43.97], [-5.63, 6.6, 43.58], [-7.23, 9.88, 43.34], [-1.72, 9.21, 43.04], [-3.34, 10.49, 42.92], [-7.26, 7.86, 42.78], [-5.36, 10.72, 42.6], [-4.65, 12.69, 42.42], [-3.96, 7.01, 42.3], [-5.36, 8.68, 42.02], [2.25, 2.71, 41.79], [-2.55, 8.3, 41.42], [-7.11, 7.4, 40.75], [-5.0, 10.69, 40.38], [-4.29, 7.02, 40.15], [-5.69, 8.69, 39.86], [-7.32, 9.95, 39.74], [2.63, 2.67, 39.58], [-0.1, 0.95, 39.42], [-1.68, 9.83, 39.26], [-3.31, 11.08, 39.14], [-4.71, 12.76, 38.84], [-4.0, 9.09, 38.62], [-6.5, 7.75, 38.24], [-6.45, 11.47, 37.58], [0.28, 0.91, 37.21], [-3.63, 11.08, 36.98], [-5.03, 12.76, 36.69], [-4.35, 7.09, 36.57], [-3.62, 9.05, 36.4], [-6.35, 7.32, 36.24], [-5.63, 9.28, 36.08], [-7.26, 10.53, 35.96], [-1.74, 9.9, 35.67], [-7.95, 8.54, 35.44], [-5.84, 11.82, 35.07], [-3.48, 8.61, 34.41], [-5.98, 7.26, 34.03], [-7.59, 10.54, 33.8], [-2.06, 9.9, 33.52], [-3.69, 11.14, 33.39], [-7.6, 8.5, 33.2], [-5.68, 11.36, 33.06], [-4.99, 13.34, 32.91], [-4.3, 7.68, 32.79], [-5.73, 9.33, 32.49], [1.93, 3.38, 32.25], [-2.83, 8.93, 31.87], [-7.5, 8.06, 31.18], [-5.35, 11.34, 30.88], [-4.67, 7.7, 30.68], [-6.06, 9.36, 30.28], [-7.64, 10.66, 29.98], [2.3, 3.38, 30.2], [-2.78, 8.53, 29.91], [-2.0, 10.47, 29.61], [-3.63, 11.83, 29.47], [4.04, 4.17, 29.34], [-4.32, 9.75, 29.15], [-6.86, 8.44, 28.67], [-3.7, 3.94, 47.12], [-1.73, 7.12, 46.68], [-0.81, 3.54, 46.58], [-2.41, 5.11, 46.23], [-4.07, 6.46, 46.24], [-0.92, 1.45, 45.94], [0.9, 4.3, 45.64], [1.62, 6.26, 45.9], [0.03, 7.58, 45.64], [-1.36, 9.2, 45.15], [-0.63, 5.56, 44.93], [-3.17, 4.26, 44.6], [-0.89, 1.04, 43.97], [1.29, 4.3, 43.58], [-0.3, 7.58, 43.34], [0.59, 2.29, 43.04], [-1.04, 3.57, 42.92], [-0.34, 5.55, 42.78], [-3.05, 3.79, 42.6], [-2.34, 5.77, 42.42], [2.96, 4.7, 42.3], [1.56, 6.37, 42.02], [-4.67, 5.02, 41.79], [-0.25, 1.38, 41.42], [-0.19, 5.09, 40.75], [-2.69, 3.76, 40.38], [2.63, 4.71, 40.15], [1.23, 6.38, 39.86], [-0.4, 7.64, 39.74], [-4.29, 4.98, 39.58], [-2.4, 7.87, 39.42], [0.63, 2.9, 39.26], [-1.0, 4.16, 39.14], [-2.4, 5.83, 38.84], [-1.7, 2.16, 38.62], [0.42, 5.45, 38.24], [-4.14, 4.55, 37.58], [-2.02, 7.83, 37.21], [-1.32, 4.16, 36.98], [-2.72, 5.83, 36.69], [2.58, 4.78, 36.57], [-1.32, 2.12, 36.4], [0.57, 5.01, 36.24], [1.29, 6.97, 36.08], [-0.34, 8.23, 35.96], [0.57, 2.98, 35.67], [-1.03, 6.23, 35.44], [-3.53, 4.9, 35.07], [-1.17, 1.69, 34.41], [0.94, 4.95, 34.04], [-0.67, 8.24, 33.81], [0.24, 2.97, 33.51], [-1.39, 4.21, 33.42], [-0.67, 6.19, 33.26], [-3.39, 4.44, 33.05], [-2.69, 6.42, 32.93], [2.62, 5.39, 32.79], [1.2, 7.03, 32.5], [-5.02, 5.69, 32.23], [-0.53, 2.02, 31.86], [-0.55, 5.73, 31.29], [-3.11, 4.43, 30.93], [2.25, 5.41, 30.68], [0.85, 7.02, 30.23], [-0.72, 8.34, 29.94], [-4.64, 5.7, 30.12], [-0.48, 1.62, 29.84], [0.34, 3.55, 29.71], [-1.36, 4.85, 29.7], [-2.82, 6.45, 29.37], [-2.03, 2.89, 29.2], [-0.0, 5.96, 28.77]], "largest_force_eV_per_A": 0.058}, "notes_on_the_results": {"warnings": ["CdTe's bare levels, and so the dipole, are those of its partly filled plane, and may be far from a real surface's. So may the line-up, where the crystals hardly bond.", "The joined cell has rearranged, moving an atom of Cd in CdTe by 1.4 Å, and another search could end elsewhere.", "Alone, the slab of CdTe has rearranged, moving an atom of Cd by 1.6 Å, much as in the joined cell. Its bare levels are that slab's, and the work is measured against it."]}, "run_times": ["structure search with the learned potential PET-MAD and D3 (200 atoms): 482 s on 16 vCPUs (AMD EPYC).", "r²SCAN+rVV10 potentials and edges of a bulk crystal in our DFT code, 2 runs (2 to 12 atoms): 4 to 13 s each on 16 vCPUs (AMD EPYC).", "HSE06 band edges of a bulk crystal in our DFT code, 2 runs (2 to 12 atoms): 9 s each on 16 vCPUs (AMD EPYC).", "r²SCAN+rVV10 relaxation of a slab in our DFT code, 5 runs (56 to 200 atoms): 54 to 2,448 s each on 16 vCPUs (AMD EPYC, Intel Xeon).", "r²SCAN+rVV10 single point of a slab in our DFT code, 5 runs (56 to 200 atoms): 54 to 485 s each on 16 vCPUs (AMD EPYC)."]}